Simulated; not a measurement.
{"series": "Pairs of B on a site of Mg with a defect on a site of Mg in rock-salt MgO, at the charge +1", "what_changes": "the partner", "about": "These values are gathered from the members' own records, and the series may have further members that aren't given here. A pair of members is compared in the methods that have both. The methods disagree on it if two put it in opposite orders, each by more than any stated margin, and it's otherwise too close to tell if one is within that margin. Signs are counted likewise. A percentage is null where the mean size is within the margin. Agreement between methods doesn't show that they're right.", "quantities": [{"quantity": "the relaxation volume with the Fermi level tied to the conduction band's edge, in Å³", "methods_and_checks": ["Plane-wave PAW DFT, from supercells' stresses, with each method on its own lattice. Against measurements, and as a share of their mean size, HSE06 missed the volumes of 12 dopants in Si, Ge, GaAs and diamond by 20% on average, the pressure shifts of 16 levels in Si, Ge, GaAs and InP by 19%, and the traceless dipoles of 6 defects in Si and diamond by 26%, with every clear sign right. Most of those levels' shifts are largely the band's own. No other host was checked, and so no oxide or nitride."], "members": [{"member": "Al on a site of Mg", "HSE06": 8.2, "DD-r²SCAN": 7.9, "r²SCAN": 7.7}, {"member": "Li on a site of Mg", "HSE06": 12.2, "DD-r²SCAN": 12.2, "HSEsol": 11.4}, {"member": "Na on a site of Mg", "HSE06": 19.4, "DD-r²SCAN": 18.7, "r²SCAN": 17.8}, {"member": "Sc on a site of Mg", "HSE06": 16.1, "DD-r²SCAN": 16.0, "r²SCAN": 15.7}, {"member": "Ti on a site of Mg", "HSE06": 17.1, "DD-r²SCAN": 17.1, "r²SCAN": 16.4}, {"member": "a vacancy of Mg", "HSE06": 15.6, "DD-r²SCAN": 15.0, "r²SCAN": 14.9, "HSEsol": 15.0}], "agreement": {"margin": 0.7, "all methods": {"on_each_member's_sign": {"agree": 6, "disagree": 0}, "on_each_pair's_order": {"agree": 13, "disagree": 0, "too_close_to_tell": 2}}, "DD-r²SCAN against HSE06": {"on_each_member's_sign": {"agree": 6, "disagree": 0}, "on_each_pair's_order": {"agree": 14, "disagree": 0, "too_close_to_tell": 1}, "mean_difference": -0.283, "mean_absolute_difference_as_percent_of_the_mean_size": 1.9, "mean_absolute_difference_in_changes_between_members_as_percent_of_their_mean_size": 7.7}, "r²SCAN against HSE06": {"on_each_member's_sign": {"agree": 5, "disagree": 0}, "on_each_pair's_order": {"agree": 8, "disagree": 0, "too_close_to_tell": 2}, "mean_difference": -0.78, "mean_absolute_difference_as_percent_of_the_mean_size": 5.1, "mean_absolute_difference_in_changes_between_members_as_percent_of_their_mean_size": 10.9}, "HSEsol against HSE06": {"on_each_member's_sign": {"agree": 2, "disagree": 0}, "on_each_pair's_order": {"agree": 1, "disagree": 0}, "mean_difference": -0.7, "mean_absolute_difference_as_percent_of_the_mean_size": 5.0, "mean_absolute_difference_in_changes_between_members_as_percent_of_their_mean_size": 5.9}}}]}